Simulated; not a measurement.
{"series": "Adsorption of H2O2 on bare oxides", "what_changes": "the oxide", "about": "These values are gathered from the members' own records, and the series may have further members that aren't given here. A pair of members is compared in the methods that have both. The methods disagree on it if two put it in opposite orders, each by more than any stated margin, and it's otherwise too close to tell if one is within that margin. Signs are counted likewise. A percentage is null where the mean size is within the margin. Agreement between methods doesn't show that they're right.", "quantities": [{"quantity": "adsorption energy, in eV", "methods_and_checks": ["Plane-wave PAW DFT, with one adsorbate in a periodic slab's cell. A learned potential proposed the poses, r²SCAN+rVV10 relaxed the best, and the other functionals took its lowest structure, which they relaxed again on metals and left as it was elsewhere, so another form may be lower in them. Each value is for the lowest structure found in which the adsorbate stays whole, counted from the clean slab and the free adsorbate, and is negative for binding. A member that reacted in every start, or in effect in its lowest structure, is missing. Reactions weren't searched for and no barrier was calculated, so a member with no remark on a lower product may be only metastable too. Members can also differ in their cell, as each one's coverage shows, and unlike surfaces in their slab's thickness and in how fully they're ended."], "members": [{"member": "bare MgO(100)", "note": "0.7 per nm²; O bonded to the surface's Mg at 2.35 Å, hydrogen-bonded", "r²SCAN+rVV10": -1.07, "rev-vdW-DF2": -0.89, "RPBE-D3": -0.89, "HSE06-D3": -1.02, "ωB97M-V": -0.89}, {"member": "bare α-Al₂O₃(0001)", "note": "0.7 per nm²; O bonded to the surface's Al at 1.93 Å, hydrogen-bonded", "r²SCAN+rVV10": -1.6, "rev-vdW-DF2": -1.44, "RPBE-D3": -1.33, "HSE06-D3": -1.51, "ωB97M-V": -1.52}, {"member": "bare α-quartz SiO₂(0001), closed by siloxane bridges", "note": "0.7 per nm²; hydrogen-bonded; its class is unchecked against measurements", "r²SCAN+rVV10": -0.3, "rev-vdW-DF2": -0.25, "RPBE-D3": -0.26, "HSE06-D3": -0.25, "ωB97M-V": -0.29}, {"member": "bare anatase TiO₂(101)", "note": "0.9 per nm²; O bonded to the surface's Ti at 2.25 Å, hydrogen-bonded", "r²SCAN+rVV10": -1.09, "rev-vdW-DF2": -0.95, "RPBE-D3": -0.85, "HSE06-D3": -0.97, "ωB97M-V": -1.02}, {"member": "bare Cu₂O(111)", "note": "0.8 per nm²; O bonded to the surface's Cu at 1.91 Å, hydrogen-bonded; counted from another form of the clean slab, 0.11 eV below its first in r²SCAN+rVV10; the search also met a lower product of a reaction, at -3.52 eV in r²SCAN+rVV10", "r²SCAN+rVV10": -1.21, "rev-vdW-DF2": -1.06, "RPBE-D3": -1.07, "HSE06-D3": -1.18, "ωB97M-V": -1.29}, {"member": "bare wurtzite ZnO(10-10)", "note": "0.7 per nm²; O bonded to the surface's Zn at 2.19 Å, hydrogen-bonded", "r²SCAN+rVV10": -1.59, "rev-vdW-DF2": -1.44, "RPBE-D3": -1.49, "HSE06-D3": -1.41, "ωB97M-V": -1.49}, {"member": "bare β-Ga₂O₃(010)", "note": "0.7 per nm²; O bonded to the surface's Ga at 2.07 Å, hydrogen-bonded; counted from a metastable form of the clean slab; the search also met a lower product of a reaction, at -3.40 eV in r²SCAN+rVV10", "r²SCAN+rVV10": -2.41, "rev-vdW-DF2": -2.13, "RPBE-D3": -1.84, "HSE06-D3": -2.15, "ωB97M-V": -2.27}, {"member": "bare bixbyite Y₂O₃(111)", "note": "0.5 per nm²; O bonded to the surface's Y at 2.42 Å, hydrogen-bonded; the search also met a lower product of a reaction, at -2.91 eV in r²SCAN+rVV10", "r²SCAN+rVV10": -1.37, "rev-vdW-DF2": -1.25, "RPBE-D3": -1.11, "HSE06-D3": -1.34, "ωB97M-V": -1.32}, {"member": "bare monoclinic ZrO₂(-111)", "note": "0.8 per nm²; O bonded to the surface's Zr at 2.28 Å, hydrogen-bonded; the search also met a lower product of a reaction, at -2.20 eV in r²SCAN+rVV10", "r²SCAN+rVV10": -1.5, "rev-vdW-DF2": -1.33, "RPBE-D3": -1.12, "HSE06-D3": -1.41, "ωB97M-V": -1.41}, {"member": "bare bixbyite In₂O₃(111)", "note": "0.6 per nm²; O bonded to the surface's In at 2.36 Å, hydrogen-bonded; the search also met a lower product of a reaction, at -2.24 eV in r²SCAN+rVV10", "r²SCAN+rVV10": -1.26, "rev-vdW-DF2": -1.04, "RPBE-D3": -0.89, "HSE06-D3": -1.13, "ωB97M-V": -1.2}, {"member": "bare rutile SnO₂(110)", "note": "0.8 per nm²; O bonded to the surface's Sn at 2.22 Å, hydrogen-bonded; the search also met a lower product of a reaction, at -2.24 eV in r²SCAN+rVV10", "r²SCAN+rVV10": -1.66, "rev-vdW-DF2": -1.4, "RPBE-D3": -1.19, "HSE06-D3": -1.52, "ωB97M-V": -1.64}, {"member": "bare hexagonal La₂O₃(0001)", "note": "0.8 per nm²; O bonded to the surface's La at 2.71 Å, hydrogen-bonded; the search also met a lower product of a reaction, at -1.84 eV in r²SCAN+rVV10", "r²SCAN+rVV10": -1.02, "rev-vdW-DF2": -0.86, "RPBE-D3": -0.62, "HSE06-D3": -0.94, "ωB97M-V": -0.88}, {"member": "bare monoclinic HfO₂(-111)", "note": "0.8 per nm²; O bonded to the surface's Hf at 2.22 Å, hydrogen-bonded; the search also met a lower product of a reaction, at -2.32 eV in r²SCAN+rVV10", "r²SCAN+rVV10": -1.59, "rev-vdW-DF2": -1.39, "RPBE-D3": -1.16, "HSE06-D3": -1.46, "ωB97M-V": -1.46}], "agreement": {"margin": 0.05, "all methods": {"on_each_member's_sign": {"agree": 13, "disagree": 0}, "on_each_pair's_order": {"agree": 60, "disagree": 3, "too_close_to_tell": 15}}, "rev-vdW-DF2 against r²SCAN+rVV10": {"on_each_member's_sign": {"agree": 13, "disagree": 0}, "on_each_pair's_order": {"agree": 69, "disagree": 0, "too_close_to_tell": 9}, "mean_difference": 0.172, "mean_absolute_difference_as_percent_of_the_mean_size": 12.7, "mean_absolute_difference_in_changes_between_members_as_percent_of_their_mean_size": 12.8}, "RPBE-D3 against r²SCAN+rVV10": {"on_each_member's_sign": {"agree": 13, "disagree": 0}, "on_each_pair's_order": {"agree": 62, "disagree": 2, "too_close_to_tell": 14}, "mean_difference": 0.296, "mean_absolute_difference_as_percent_of_the_mean_size": 21.8, "mean_absolute_difference_in_changes_between_members_as_percent_of_their_mean_size": 35.4}, "HSE06-D3 against r²SCAN+rVV10": {"on_each_member's_sign": {"agree": 13, "disagree": 0}, "on_each_pair's_order": {"agree": 68, "disagree": 0, "too_close_to_tell": 10}, "mean_difference": 0.106, "mean_absolute_difference_as_percent_of_the_mean_size": 7.8, "mean_absolute_difference_in_changes_between_members_as_percent_of_their_mean_size": 14.0}, "ωB97M-V against r²SCAN+rVV10": {"on_each_member's_sign": {"agree": 13, "disagree": 0}, "on_each_pair's_order": {"agree": 70, "disagree": 0, "too_close_to_tell": 8}, "mean_difference": 0.0762, "mean_absolute_difference_as_percent_of_the_mean_size": 6.5, "mean_absolute_difference_in_changes_between_members_as_percent_of_their_mean_size": 14.8}}}]}